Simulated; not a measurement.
{"property": "ideal tensile strength", "host": "GaN", "host_structure": "wurtzite", "load": "tension along [0 0 0 1]", "guest": "Al on 1 of 8 Ga sites", "cell": "Ga7AlN8", "series": ["The ideal strength of wurtzite GaN in tension along [0 0 0 1], with a guest on 1 of 8 Ga sites", "The ideal strength of wurtzite GaN in tension along [0 0 0 1], by its share of Al on Ga sites"], "definition": "The crystal is stretched along [0 0 0 1], which is z, with its atoms and the other five stresses relaxed. The x axis is along [2 -1 -1 0]. The guests form an ordered, neutral superlattice, whether or not so much would dissolve. Its planes of guests can set the peak, so a random solution's strength may be quite different. The ideal strength is the first peak of the true stress against the engineering strain, along a path that keeps the cell's periodicity and the symmetry that the load leaves. It is an upper bound for a crystal with no defects, and real ones usually fail far below it.", "method": "r²SCAN, PBEsol and RPBE each relaxed the crystal and followed its own path, in VASP 6.6.1 (a patched build), in a cell of 16 atoms with 576 k-points and Gaussian smearing of 0.1 eV. All values are from plane waves to 600 eV and the PAW datasets Ga_h, Al and N_GW_new. Stresses were corrected for the basis's Pulay stress. An optimiser of ours relaxed whatever the load's symmetry leaves free, until what was left should change the stress by about 1% or 0.02 GPa, though a point, even the peak, can be some 6% high where the crystal is about to give way. The highest point was then nudged, within that symmetry, and relaxed again more tightly. A fall of under 2% or 0.1 GPa isn't counted as a peak. The peak is the highest calculated point, so its strain can be off by half a step, and its stress can be about 2% low. HSE06 is a single point at r²SCAN's peak, on 18 k-points. Its stress is the slope of its energy along that path, with r²SCAN's change to the finer mesh added, so it only estimates its own peak. The runs had no spin. With no load, the cell was also relaxed from a shake, which found nothing over 0.015 eV lower. It was then relaxed with each unlike bond of the guest pulled open by 1 Å, which found nothing over 0.01 eV lower. The pure host's path, on its own usual k-mesh, was tested near its highest stress, and further back if it was unstable there. The test took the phonons by finite displacements (Phonopy), at the 8 wavevectors of a supercell of 32 atoms with 81 k-points, and long waves in every direction from the elastic constants under that stress. It misses instabilities at other wavevectors, and any that has healed by that strain. Wavevectors are in the conventional cell's reciprocal vectors. Gaps are those on the k-mesh. There is no spin–orbit coupling, zero-point motion or temperature.", "known_errors": "Values of this sort haven't been checked against measurements. In a sample of cases, a finer k-mesh with less smearing moved most peaks by under 1%, but several metals' by up to 7%. Where a curve pauses, the mesh can also decide whether that pause counts as the first peak, and so change the value severalfold. Single points in a second code, our DFT code, on the same structures gave most peak stresses within 2%, and all over 1 GPa within 6%. Where PBEsol's peak was estimated in the same way as HSE06's, as a test, it missed that functional's own by 1% at the median, but by over 10% in a few cases. ", "peak_stress_GPa": {"r2SCAN": 35.4, "PBEsol": 34.5, "RPBE": 27.1, "HSE06": 35.7}, "agreement": "The methods span 8.6 GPa, or 26% of their mean size.", "strain_at_the_peak_percent": {"r2SCAN": 13.4, "PBEsol": 14.0, "RPBE": 12.5}, "how_the_path_ends": {"r2SCAN, PBEsol and RPBE": "The stress passes through a smooth peak."}, "earlier_instability": "Whether a distortion that the path forbids sets in earlier wasn't tested. In r²SCAN, in the pure host, no tested phonon or long wave is clearly unstable at a strain of 12.5%, where the stress is 99% of its highest.", "pure_host_peak_stress_on_the_same_k_points_GPa": {"r2SCAN": 34.6, "PBEsol": 33.5, "RPBE": 26.1}, "change_from_the_pure_host_percent": {"r2SCAN": 2.4, "PBEsol": 2.8, "RPBE": 3.8}, "agreement_on_the_change": "The methods agree on the sign. They span 1.4 percentage points, or 47% of their mean size.", "unstrained_crystal": {"space_group": "P3m1 (156)", "conventional_cell_to_which_the_indices_refer_as_a_mean_over_the_supercell": {"r2SCAN": {"a_ang": 3.176, "c_ang": 5.168, "gamma": 120.0}, "PBEsol": {"a_ang": 3.176, "c_ang": 5.169, "gamma": 120.0}, "RPBE": {"a_ang": 3.232, "c_ang": 5.258, "gamma": 120.0}}, "volume_that_the_guest_adds_good_to_about_1_r2SCAN_ang3": -2.1, "structure_r2SCAN": {"cell_ang": [[0.0, 0.0, 5.168], [6.352, 0.0, 0.0], [-3.176, 5.501, 0.0]], "atoms_ang": ["Ga 1.579 0.922 2.586", "N 0.000 1.834 1.891", "N 1.551 0.938 4.546", "Ga -1.585 4.586 -0.001", "Ga 0.000 3.656 2.586", "N -1.585 4.586 1.954", "N 0.000 3.625 4.546", "Ga 3.176 1.830 -0.001", "Ga 4.774 0.922 2.586", "N 3.176 1.831 1.954", "N 4.801 0.938 4.546", "Ga 1.585 4.586 -0.001", "Ga 3.176 3.668 2.586", "N 1.585 4.586 1.954", "N 3.176 3.668 4.535", "Al 0.000 1.834 -0.004"]}}, "path_r2SCAN": {"columns": ["strain_percent", "stress_GPa", "energy_meV_per_atom", "volume_change_percent", "strain_along_x_percent", "strain_along_y_percent", "the_Ga–N_bond_that_stretches_most_ang", "gap_eV"], "rows": ["0.0 | -0.01 | 0.0 | 0.0 | 0.0 | 0.0 | 1.96 | 2.6", "1.0 | 3.65 | 1.2 | 0.6 | -0.2 | -0.2 | 1.971 | 2.51", "2.5 | 9.2 | 7.9 | 1.6 | -0.4 | -0.4 | 1.989 | 2.36", "5.0 | 17.7 | 31.1 | 3.4 | -0.8 | -0.8 | 2.024 | 2.09", "7.5 | 25.3 | 68.4 | 5.3 | -1.0 | -1.0 | 2.07 | 1.79", "10.0 | 31.4 | 117.3 | 7.3 | -1.2 | -1.2 | 2.124 | 1.49", "12.5 | 35.0 | 174.4 | 9.7 | -1.3 | -1.3 | 2.2 | 1.23", "13.4 | 35.4 | 197.4 | 10.6 | -1.3 | -1.3 | 2.242 | 1.17", "15.0 | 34.6 | 234.7 | 12.3 | -1.2 | -1.2 | 2.318 | 1.12", "17.5 | 23.9 | 287.6 | 15.9 | -0.7 | -0.7 | 2.61 | 1.48"]}, "path_PBEsol_strain_percent_and_stress_GPa": "0.0 0.01; 1.0 3.44; 2.5 8.58; 5.0 16.8; 7.5 24.1; 10.0 30.0; 12.5 33.9; 14.0 34.5; 14.6 34.4; 15.0 34.0; 15.6 33.6; 16.2 32.6; 17.5 26.7", "path_RPBE_strain_percent_and_stress_GPa": "0.0 0.0; 1.0 3.14; 2.5 7.78; 5.0 14.9; 7.5 21.0; 10.0 25.5; 12.5 27.1; 13.8 26.9; 15.0 24.3", "at_the_highest_stress_r2SCAN": {"space_group": "P3m1 (156)", "stresses_xx_yy_zz_yz_xz_xy_GPa_tension_positive": [0.0, 0.0, 35.4, 0.0, 0.0, 0.0], "bonds_in_the_cell_with_their_lengths_unstrained_and_here_ang": ["3 Ga–N: 1.96 to 2.24", "3 Ga–N: 1.95 to 2.22", "1 Ga–N: 1.95 to 2.19", "1 Al–N: 1.89 to 2.12", "3 Ga–N: 1.95 to 1.97", "3 Al–N: 1.89 to 1.90", "12 Ga–N: 1.94 to 1.95", "6 Ga–N: 1.96 to 1.96"], "structure": {"cell_ang": [[0.0, 0.0, 5.863], [6.272, 0.0, 0.0], [-3.136, 5.432, 0.0]], "atoms_ang": ["Ga 1.561 0.910 2.925", "N 0.000 1.811 2.132", "N 1.531 0.927 5.167", "Ga -1.566 4.528 -0.003", "Ga 0.000 3.613 2.925", "N -1.570 4.526 2.217", "N 0.000 3.579 5.167", "Ga 3.136 1.809 -0.003", "Ga 4.712 0.910 2.925", "N 3.136 1.812 2.217", "N 4.741 0.927 5.167", "Ga 1.566 4.528 -0.003", "Ga 3.136 3.621 2.946", "N 1.570 4.526 2.217", "N 3.136 3.621 5.133", "Al 0.000 1.811 0.010"]}}, "gaps_there_on_HSE06's_mesh_eV": {"HSE06": 1.94, "r2SCAN": 1.16}, "run_times": ["r²SCAN relaxation of the crystal, in VASP, 2 runs (4 atoms): 76 to 266 s each on 16 vCPUs (AMD EPYC).", "r²SCAN relaxations of the crystal with its guest, in VASP (16 atoms): 2,156 s on 32 vCPUs (AMD EPYC).", "r²SCAN relaxation of the crystal, in VASP, 2 runs (16 atoms): 1,187 to 4,649 s each on 32 vCPUs (AMD EPYC, Intel Xeon).", "r²SCAN relaxations along the path, in VASP, 3 runs (16 atoms): 603 to 2,188 s each on 32 vCPUs (AMD EPYC, Intel Xeon).", "r²SCAN relaxations along the path, in VASP, 2 runs (4 atoms): 985 to 1,068 s each on 16 vCPUs (AMD EPYC).", "r²SCAN phonons and stiffness of the unstrained crystal, in VASP (32 atoms): 2,977 s on 32 vCPUs (AMD EPYC).", "r²SCAN phonons and stiffness of the strained crystal, in VASP (32 atoms): 2,369 s on 32 vCPUs (Intel Xeon).", "HSE06 single point at the peak, in VASP (16 atoms): 970 s on 32 vCPUs (AMD EPYC).", "r²SCAN single point at the peak, in VASP (16 atoms): 36 s on 32 vCPUs (AMD EPYC).", "PBEsol relaxation of the crystal, in VASP (16 atoms): 550 s on 32 vCPUs (AMD EPYC).", "PBEsol relaxations along the path, in VASP, 2 runs (16 atoms): 366 to 1,203 s each on 32 vCPUs (AMD EPYC, Intel Xeon).", "PBEsol relaxation of the crystal, in VASP (4 atoms): 56 s on 16 vCPUs (Intel Xeon).", "PBEsol relaxations along the path, in VASP (4 atoms): 428 s on 16 vCPUs (AMD EPYC).", "RPBE relaxation of the crystal, in VASP (16 atoms): 360 s on 32 vCPUs (AMD EPYC).", "RPBE relaxations along the path, in VASP (16 atoms): 1,446 s on 32 vCPUs (AMD EPYC).", "RPBE relaxation of the crystal, in VASP (4 atoms): 56 s on 16 vCPUs (AMD EPYC).", "RPBE relaxations along the path, in VASP (4 atoms): 393 s on 16 vCPUs (AMD EPYC)."]}